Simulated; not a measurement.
{"formula": "K2PbMgO4", "space_group": "P2/m", "property": "effective masses", "method": {"name": "r²SCAN without spin–orbit coupling or phonons, as the bare bands' conductivity masses, averaged over each edge's carriers at 300 K", "program": "The DFT code and BoltzTraP2 26.3.1", "known_error": "In our tests against HSE06 with spin–orbit coupling, r²SCAN's mean masses were 8% off for the electrons of 12 semiconductors and 13% off for the holes of nine, which were mostly too light."}, "notes": ["A carrier's mass is the harmonic mean over directions.", "The distance to the next band is the least at one k-point, among the states within 0.1 eV of the edge.", "Coordinates of k are in the reciprocal axes of the conventional cell.", "The remaining notes are on the crystal's structure and ground state.", "The gap in r²SCAN is typically 20 to 30% too narrow, by our tests."], "values": {"electron_mass_mₑ": 0.39, "electron_masses_by_direction_mₑ": {"at 7° from a": 0.32, "along b": 0.38, "at 7° from the normal to the ab plane": 0.54}, "electron_density_of_states_mass_mₑ": 0.39, "effective_density_of_conduction_states_at_300_K_per_cm3": 6.1e+18, "conduction_bottom_at": "Γ", "distance_to_the_next_conduction_band_eV": 3.88, "hole_mass_mₑ": 2.3, "hole_masses_by_direction_mₑ": {"at 11° from a": 1.2, "at 11° from the normal to the ab plane": 4.1, "along b": 4.1}, "hole_density_of_states_mass_mₑ": 2.6, "effective_density_of_valence_states_at_300_K_per_cm3": 1e+20, "valence_top_at": "zone-boundary point k = (0.5, 0.5, 0)", "distance_to_the_next_valence_band_eV": 0.09}, "structure": {"cell": {"a": 5.589, "b": 3.334, "c": 6.368, "beta": 106.54}, "sites": [["K", "1a", 0, 0, 0], ["K", "1e", 0.5, 0.5, 0], ["Mg", "1f", 0, 0.5, 0.5], ["Pb", "1g", 0.5, 0, 0.5], ["O", "2m", 0.2299, 0, 0.6802], ["O", "2n", 0.2617, 0.5, 0.31]], "relaxed_in": "r²SCAN", "starting_structure": "a guess, made by putting other elements into a known structure and scaling its cell"}, "ground_state": {"method": "r²SCAN", "program": "dft", "energy_above_hull_meV_per_atom": 37, "magnetic_order": "none"}, "run_times": {"this_property": ["r²SCAN single point with band energies (8 atoms, 80 k-points, bands at 140 k-points): 16 s on 4 vCPUs (Intel Xeon).", "r²SCAN single point with band energies, 4 runs (8 atoms, 80 k-points): from 6 s (bands at 257 k-points) to 15 s (bands at 320 k-points) on 16 vCPUs, summing to 36 s.", "BoltzTraP2, band interpolation and Boltzmann transport (8 atoms, 5 bands, 657 irreducible k-points): 14 s on 4 vCPUs (AMD EPYC).", "Together these used 12 vCPU-minutes."]}}